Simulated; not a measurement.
{"series": "Selective deposition: Ru(EtCp)₂ [bis(ethylcyclopentadienyl)ruthenium] on a layer of benzotriazole on each surface", "what_changes": "the surface", "about": "These values are gathered from the members' own records, and the series may have further members that aren't given here. A pair of members is compared in the methods that have both. The methods disagree on it if two put it in opposite orders, each by more than any stated margin, and it's otherwise too close to tell if one is within that margin. Signs are counted likewise. A percentage is null where the mean size is within the margin. Agreement between methods doesn't show that they're right.", "quantities": [{"quantity": "the whole precursor's adsorption energy on the full layer, in eV", "methods_and_checks": ["Plane-wave PAW DFT on slabs in the DFT code. Learned potentials proposed the structures, r²SCAN+rVV10 converged them, and any other method is a single point on those. Energies have no zero-point terms. Each member has the fastest of its searched reactions, by transition-state theory at 250 °C and 10 Pa, so the sort can change along the series. A product can fall back until its by-product leaves, or until a further step uses it up, which is assumed to take a second. An H atom that splits off an arriving molecule on a metal is assumed not to return. The layer is one packing in a small periodic cell, on an ideal slab, and a missing molecule repeats in every cell. A real layer has a range of gaps, and boundaries and dirt, and can spread aside to make room. A co-reactant can also change it, as by hydrolysing a silane's remaining ligands. So these numbers don't say whether a real film grows. No barrier in a layer has been checked against a measurement. Forty cases on layers were searched again, from another seed and with twice the effort. In r²SCAN+rVV10, 76 bound states moved by 0.06 eV on average (5% of the binding), and three were lower by 0.2 to 0.9 eV. 126 reactions' tops moved by 0.15 eV (13% of their mean distance from the gas's level): 12 were lower by 0.2 to 1.3 eV, and 14 higher by 0.2 to 1.0. So the fastest rate at 250 °C moved over a hundredfold on 17 of 75 faces. Both searches share their potentials and their rules for sites, and can miss the same path. These are calculated steps on ideal slabs, and no forecast of whether or where a film grows, even where the methods agree. A rule that we built on such steps called 22 of 50 published cases of selective deposition rightly (44%), where always saying “no selectivity” gets 25."], "members": [{"member": "bare Ru(0001)", "r²SCAN+rVV10": -1.15, "rev-vdW-DF2": -0.95, "optB88-vdW": -1.22}, {"member": "bare TiN(100)", "r²SCAN+rVV10": -0.69, "rev-vdW-DF2": -0.63}]}, {"quantity": "the energy of the fastest reaction's top on the full layer, from the reactants, in eV", "methods_and_checks": ["Plane-wave PAW DFT on slabs in the DFT code. Learned potentials proposed the structures, r²SCAN+rVV10 converged them, and any other method is a single point on those. Energies have no zero-point terms. Each member has the fastest of its searched reactions, by transition-state theory at 250 °C and 10 Pa, so the sort can change along the series. A product can fall back until its by-product leaves, or until a further step uses it up, which is assumed to take a second. An H atom that splits off an arriving molecule on a metal is assumed not to return. The layer is one packing in a small periodic cell, on an ideal slab, and a missing molecule repeats in every cell. A real layer has a range of gaps, and boundaries and dirt, and can spread aside to make room. A co-reactant can also change it, as by hydrolysing a silane's remaining ligands. So these numbers don't say whether a real film grows. No barrier in a layer has been checked against a measurement. Forty cases on layers were searched again, from another seed and with twice the effort. In r²SCAN+rVV10, 76 bound states moved by 0.06 eV on average (5% of the binding), and three were lower by 0.2 to 0.9 eV. 126 reactions' tops moved by 0.15 eV (13% of their mean distance from the gas's level): 12 were lower by 0.2 to 1.3 eV, and 14 higher by 0.2 to 1.0. So the fastest rate at 250 °C moved over a hundredfold on 17 of 75 faces. Both searches share their potentials and their rules for sites, and can miss the same path. These are calculated steps on ideal slabs, and no forecast of whether or where a film grows, even where the methods agree. A rule that we built on such steps called 22 of 50 published cases of selective deposition rightly (44%), where always saying “no selectivity” gets 25."], "members": [{"member": "bare Ru(0001)", "note": "Ru(EtCp)₂ → C₁₄H₁₇Ru* + H*, by C–H scission.", "r²SCAN+rVV10": -0.62, "rev-vdW-DF2": -0.32, "optB88-vdW": -0.46}, {"member": "bare TiN(100)", "note": "Ru(EtCp)₂ → C₁₄H₁₇Ru* + H*, by C–H scission, on the face's metal atoms. Its top is a constrained structure, and no saddle.", "r²SCAN+rVV10": 4.41, "rev-vdW-DF2": 4.63, "optB88-vdW": 4.39}]}, {"quantity": "the whole precursor's adsorption energy on the layer with one molecule missing, in eV", "methods_and_checks": ["Plane-wave PAW DFT on slabs in the DFT code. Learned potentials proposed the structures, r²SCAN+rVV10 converged them, and any other method is a single point on those. Energies have no zero-point terms. Each member has the fastest of its searched reactions, by transition-state theory at 250 °C and 10 Pa, so the sort can change along the series. A product can fall back until its by-product leaves, or until a further step uses it up, which is assumed to take a second. An H atom that splits off an arriving molecule on a metal is assumed not to return. The layer is one packing in a small periodic cell, on an ideal slab, and a missing molecule repeats in every cell. A real layer has a range of gaps, and boundaries and dirt, and can spread aside to make room. A co-reactant can also change it, as by hydrolysing a silane's remaining ligands. So these numbers don't say whether a real film grows. No barrier in a layer has been checked against a measurement. Forty cases on layers were searched again, from another seed and with twice the effort. In r²SCAN+rVV10, 76 bound states moved by 0.06 eV on average (5% of the binding), and three were lower by 0.2 to 0.9 eV. 126 reactions' tops moved by 0.15 eV (13% of their mean distance from the gas's level): 12 were lower by 0.2 to 1.3 eV, and 14 higher by 0.2 to 1.0. So the fastest rate at 250 °C moved over a hundredfold on 17 of 75 faces. Both searches share their potentials and their rules for sites, and can miss the same path. These are calculated steps on ideal slabs, and no forecast of whether or where a film grows, even where the methods agree. A rule that we built on such steps called 22 of 50 published cases of selective deposition rightly (44%), where always saying “no selectivity” gets 25."], "members": [{"member": "bare Ru(0001)", "r²SCAN+rVV10": -1.41, "rev-vdW-DF2": -1.06, "optB88-vdW": -1.23}, {"member": "bare TiN(100)", "r²SCAN+rVV10": -0.68, "rev-vdW-DF2": -0.58, "optB88-vdW": -0.82}]}, {"quantity": "the energy of the fastest reaction's top on the layer with one molecule missing, from the reactants, in eV", "methods_and_checks": ["Plane-wave PAW DFT on slabs in the DFT code. Learned potentials proposed the structures, r²SCAN+rVV10 converged them, and any other method is a single point on those. Energies have no zero-point terms. Each member has the fastest of its searched reactions, by transition-state theory at 250 °C and 10 Pa, so the sort can change along the series. A product can fall back until its by-product leaves, or until a further step uses it up, which is assumed to take a second. An H atom that splits off an arriving molecule on a metal is assumed not to return. The layer is one packing in a small periodic cell, on an ideal slab, and a missing molecule repeats in every cell. A real layer has a range of gaps, and boundaries and dirt, and can spread aside to make room. A co-reactant can also change it, as by hydrolysing a silane's remaining ligands. So these numbers don't say whether a real film grows. No barrier in a layer has been checked against a measurement. Forty cases on layers were searched again, from another seed and with twice the effort. In r²SCAN+rVV10, 76 bound states moved by 0.06 eV on average (5% of the binding), and three were lower by 0.2 to 0.9 eV. 126 reactions' tops moved by 0.15 eV (13% of their mean distance from the gas's level): 12 were lower by 0.2 to 1.3 eV, and 14 higher by 0.2 to 1.0. So the fastest rate at 250 °C moved over a hundredfold on 17 of 75 faces. Both searches share their potentials and their rules for sites, and can miss the same path. These are calculated steps on ideal slabs, and no forecast of whether or where a film grows, even where the methods agree. A rule that we built on such steps called 22 of 50 published cases of selective deposition rightly (44%), where always saying “no selectivity” gets 25."], "members": [{"member": "bare Ru(0001)", "note": "Ru(EtCp)₂ → C₁₄H₁₇Ru* + H*, by C–H scission.", "r²SCAN+rVV10": -1.31, "rev-vdW-DF2": -0.96, "optB88-vdW": -1.06}, {"member": "bare TiN(100)", "note": "Ru(EtCp)₂ → C₁₄H₁₇Ru* + H*, by C–H scission, on the face's metal atoms. Its top is a constrained structure, and no saddle.", "r²SCAN+rVV10": 3.02, "rev-vdW-DF2": 3.31, "optB88-vdW": 2.86}]}]}